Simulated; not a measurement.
{"material": "I4/mmm Ba₄Sb₂O(001) on F-43m SiC(110)", "family": "junctions of semiconductors and insulators", "design": {"substrate": "SiC", "film": "Ba4Sb2O", "fit": 1}, "method": "One abrupt interface between two stoichiometric slabs in vacuum, at 0 K, with the film strained to the substrate. Indices are on the axes of each space group's standard setting. Each crystal was relaxed beforehand in r²SCAN+rVV10 in VASP. The learned potential PET-MAD ranked its faces and endings, and with D3 chose the arrangement, and but for magnetic metals and some other magnets set the film's thinning and inner displacements and each slab's far face, which DFT holds as they are. r²SCAN+rVV10 in our DFT code (PAW, 480 eV, dipole correction) relaxed up to 6 Å on each side of the interface, and the same atoms of each slab alone, for up to three pairs of endings. The values are those of the pair with the highest work of separation less the cost of its two cuts, which is the potential's less what the bare slabs gain in DFT. Band edges are those of the unstrained bulk crystals in HSE06, plus any spin–orbit shift from r²SCAN in VASP, lined up by the atoms' potentials in each slab's middle, and followed to the interface along any field there.", "check_against_measurements": {"summary": "The valence offsets were compared with published measurements on 103 pairs, whatever face was measured, and the conduction offsets on 40, many of them derived from measured gaps. They were 0.91 and 0.93 eV off (root mean square). Half of the valence offsets were within 0.38 eV, but 19 missed by over 1 eV, and the worst by 3.9 eV. Sorted afterwards, those with a face that is said to be made neutral by a partly filled plane, or with a warning of a field, did no better than predicting no change, and those with a gap of over 6 eV were about 1.2 eV off. The work and the dipole are unchecked. About a fifth of the library was added after this comparison: most of its magnets, ordered alloys and semimetals, every crystal of over 24 atoms, and those with Pr, Nd or a noble gas.", "properties": {"valence offset": {"bar": "missed, with a mean error in a change of 0.92 eV, against a bar of 0.35 and 1.76 for predicting no change", "least_change_taken_as_resolved": "0.95 eV"}, "conduction offset": {"bar": "missed, with a mean error in a change of 0.70 eV, against a bar of 0.35 and 1.42 for predicting no change", "least_change_taken_as_resolved": "0.95 eV"}}}, "known_limit": "Our DFT code often warns that a k-mesh, which is shifted off Γ, lacks the crystal's symmetry. For 107 bulk crystals with that warning, the HSE06 gaps were within 0.1 eV of VASP's. Its effect on the slabs is untested.", "warnings": ["Nothing tests how far the two crystals would react in time, or whether this interface could be grown. Other faces, endings or oxygen contents can give very different values."], "caution": "Some of these results are doubtful; see the notes after them.", "substrate": {"formula": "SiC", "space_group": "F-43m", "lattice_lengths_A": [4.35, 4.35, 4.35], "face": "(110)", "cells_in_the_ending": 1, "outer_planes_before_relaxing": "SiC, SiC at 1.5 Å", "on_the_relaxed_bare_face": "each element's outermost atom lies at a depth of 0.0 Å for C and 0.2 Å for Si", "hse06_gap_eV": 2.22, "r2scan_rvv10_gap_without_spin_orbit_coupling_eV": 1.68, "spin_orbit_coupling_included": false, "bare_ionisation_energy_eV": 6.71, "bare_electron_affinity_eV": 4.49}, "film": {"formula": "Ba4Sb2O", "space_group": "I4/mmm", "lattice_lengths_A": [5.251, 5.251, 18.231], "face": "(001)", "cells_in_the_ending": 1, "outer_planes_before_relaxing": "Ba, Sb at 0.6 Å", "on_the_relaxed_bare_face": "each element's outermost atom lies at a depth of 0.0 Å for Ba, 0.5 Å for Sb and 2.6 Å for O", "note": "The lattice lengths are the unstrained crystal's, and the bare levels the strained film's.", "hse06_gap_eV": 0.96, "r2scan_rvv10_gap_without_spin_orbit_coupling_eV": 0.91, "spin_orbit_coupling_included": true, "bare_ionisation_energy_eV": 3.38, "bare_electron_affinity_eV": 2.43}, "fit": "3 cells of Ba₄Sb₂O(001) on 6 of SiC(110), with [010] along [1-1-2], in 80.3 Å² and 207 atoms; the film is strained by +1.5% and −4.3% in the plane and +1.1% along its normal", "values": {"valence_offset_eV": 1.82, "conduction_offset_eV": 0.55, "work_of_separation_J_per_m2": 0.78, "shortest_distance_across_A": 2.74, "interface_dipole_eV": -1.51, "alignment": "staggered (type II), with the lower conduction edge in SiC and the higher valence edge in Ba₄Sb₂O"}, "standard_errors": {}, "definitions": {"valence_offset_eV": "The film's valence edge less the substrate's.", "conduction_offset_eV": "The film's conduction edge less the substrate's.", "work_of_separation_J_per_m2": "The energy to part the interface into two relaxed slabs, with the film still strained.", "shortest_distance_across_A": "The shortest distance between an atom of the substrate and one of the film.", "interface_dipole_eV": "How far joining raises the film's levels against the substrate's, from where a common vacuum level puts them."}, "search": ["the learned potential PET-MAD, with D3's dispersion, relaxed 32 placings, and has a work of separation of 0.79 J/m² for this one", "SiC ends, before relaxing and in one cell of its face, in SiC, SiC at 1.5 Å", "Ba₄Sb₂O ends, before relaxing and in one cell of its face, in Ba, Sb at 0.6 Å"], "other_endings": [], "bonding": "shortest distance across 2.74 Å (Ba–C, the film's atom first); contacts within 1.17 times their covalent radii and 0.7 Å of both atoms' shortest: Ba–C 5.0 per nm² at 2.74–3.17 Å, Sb–Si 1.2 per nm² at 2.91 Å, Ba–Si 3.7 per nm² at 2.99–3.41 Å", "structure": {"cell_A": [[3.076, 4.35, 0.0], [-12.305, 8.701, 0.0], [0.0, 0.0, 57.6]], "symbols": "Si C Si C Si C Si C Si C Si C Si C Si C Si C Si C Si C Si C Si C Si C Si C Si C Si C Si C Si C Si C Si C Si C Si C Si C Si C Si C Si C Si C Si C Si C Si C Si C Si C Si C Si C Si C Si C Si C Si C Si C Si C Si C Si C Si C Si C Si C Si C Si C Si C Si C Si C Si C Si C Si C Si C Si C Si C Si C Si C Si C Si C Si C Si C Si C Si C Si C Si C Si C Si C Si C Si C Si C Ba Sb Ba Ba O Sb Ba Ba Sb Ba Ba O Sb Ba Ba Sb Ba Ba O Sb Ba Ba Sb Ba Ba O Sb Ba Ba Sb Ba Ba O Sb Ba Ba Sb Ba Ba O Sb Ba Ba Sb Ba Ba O Sb Ba Ba Sb Ba Ba O Sb Ba Ba Sb Ba Ba O Sb Ba", "substrate_atoms": 144, "positions_from_the_learned_potential_A": [[-7.69, 10.65, 6.98], [-9.23, 9.83, 6.74], [-9.23, 8.7, 8.21], [-10.77, 7.64, 8.25], [-7.69, 10.87, 9.82], [-9.23, 9.79, 9.79], [-9.23, 8.7, 11.33], [-10.77, 7.62, 11.34], [-7.69, 10.88, 12.87], [-9.23, 9.79, 12.87], [-9.23, 8.7, 14.41], [-10.77, 7.61, 14.41], [-7.69, 10.88, 15.95], [-9.23, 9.79, 15.95], [-9.23, 8.7, 17.49], [-10.77, 7.61, 17.49], [-7.69, 10.88, 19.02], [-9.23, 9.8, 19.01], [-9.23, 8.7, 20.52], [-10.77, 7.62, 20.55], [-7.7, 10.89, 22.1], [-9.23, 9.81, 22.08], [-9.25, 8.46, 23.34], [-7.7, 11.97, 23.6], [-4.62, 6.3, 6.98], [-6.15, 5.48, 6.74], [-6.15, 4.35, 8.21], [-4.62, 7.64, 8.25], [-4.62, 6.52, 9.82], [-6.15, 5.43, 9.79], [-6.15, 4.35, 11.33], [-4.62, 7.62, 11.34], [-4.61, 6.53, 12.87], [-6.15, 5.44, 12.87], [-6.15, 4.35, 14.41], [-4.61, 7.61, 14.41], [-4.61, 6.53, 15.95], [-6.15, 5.44, 15.95], [-6.15, 4.35, 17.49], [-4.61, 7.61, 17.49], [-4.61, 6.52, 19.02], [-6.15, 5.44, 19.01], [-3.07, 8.69, 20.51], [-4.61, 7.61, 20.56], [-4.6, 6.53, 22.12], [-6.14, 5.48, 22.07], [-3.04, 8.48, 23.29], [-4.61, 7.69, 23.61], [-7.69, 6.3, 6.98], [-6.15, 9.83, 6.74], [-6.15, 8.7, 8.21], [-7.69, 7.64, 8.25], [-7.69, 6.52, 9.82], [-6.15, 9.79, 9.79], [-6.15, 8.7, 11.33], [-7.69, 7.62, 11.34], [-7.69, 6.53, 12.87], [-6.15, 9.79, 12.87], [-6.15, 8.7, 14.41], [-7.69, 7.61, 14.41], [-7.69, 6.53, 15.95], [-6.15, 9.79, 15.95], [-6.15, 8.7, 17.49], [-7.69, 7.61, 17.49], [-7.69, 6.53, 19.01], [-6.15, 9.8, 19.01], [-6.15, 8.7, 20.52], [-7.68, 7.62, 20.54], [-7.68, 6.54, 22.1], [-6.15, 9.84, 22.07], [-6.15, 8.53, 23.34], [-7.68, 7.69, 23.56], [-1.54, 6.3, 6.98], [-3.08, 5.48, 6.74], [-3.08, 4.35, 8.21], [-4.62, 3.29, 8.25], [-1.54, 6.52, 9.82], [-3.08, 5.43, 9.79], [-3.08, 4.35, 11.33], [-4.62, 3.27, 11.34], [-1.54, 6.53, 12.87], [-3.08, 5.44, 12.87], [-3.08, 4.35, 14.41], [-1.54, 7.61, 14.41], [-1.54, 6.53, 15.95], [-3.08, 5.44, 15.95], [-3.08, 4.35, 17.49], [-1.54, 7.61, 17.49], [-1.54, 6.52, 19.03], [-3.08, 5.43, 19.05], [-3.08, 4.34, 20.6], [-1.54, 7.6, 20.58], [-1.55, 6.5, 22.15], [-3.09, 5.44, 22.18], [-3.1, 4.27, 23.73], [-1.55, 7.6, 23.66], [-10.77, 10.65, 6.98], [-0.0, 1.13, 6.74], [-0.0, 0.0, 8.21], [1.54, 3.29, 8.25], [-10.77, 10.87, 9.82], [-0.0, 1.08, 9.79], [-0.0, 0.0, 11.33], [1.54, 3.27, 11.34], [-10.77, 10.88, 12.87], [0.0, 1.09, 12.87], [-12.3, 8.7, 14.41], [1.54, 3.26, 14.41], [-10.77, 10.88, 15.95], [0.0, 1.09, 15.95], [-9.23, 13.05, 17.49], [1.54, 3.26, 17.49], [1.54, 2.18, 19.03], [0.0, 1.09, 19.04], [0.0, 0.02, 20.59], [1.55, 3.27, 20.57], [-10.74, 10.9, 22.15], [0.02, 1.13, 22.16], [-12.27, 8.7, 23.71], [1.59, 3.34, 23.61], [-1.54, 1.95, 6.98], [-0.0, 5.48, 6.74], [-0.0, 4.35, 8.21], [-1.54, 3.29, 8.25], [-1.54, 2.17, 9.82], [-0.0, 5.43, 9.79], [-0.0, 4.35, 11.33], [-1.54, 3.27, 11.34], [-1.54, 2.18, 12.87], [0.0, 5.44, 12.87], [0.0, 4.35, 14.41], [-1.54, 3.26, 14.41], [-1.54, 2.18, 15.95], [0.0, 5.44, 15.95], [0.0, 4.35, 17.49], [-1.54, 3.26, 17.49], [-1.54, 2.17, 19.02], [-0.0, 5.44, 19.02], [-0.01, 4.33, 20.53], [-1.55, 3.24, 20.57], [-1.56, 2.15, 22.13], [-0.02, 5.42, 22.12], [-0.02, 3.96, 23.27], [-1.6, 3.24, 23.63], [-8.1, 10.85, 50.86], [0.62, 1.43, 50.28], [-1.43, 2.88, 47.87], [2.16, 3.6, 47.77], [0.11, 5.06, 48.23], [0.62, 1.42, 45.15], [0.11, 5.05, 44.54], [0.62, 1.43, 41.63], [-8.09, 10.85, 41.02], [2.16, 3.6, 38.48], [-1.43, 2.88, 38.48], [0.62, 1.43, 38.48], [0.1, 5.05, 35.93], [0.62, 1.43, 35.32], [-8.1, 10.85, 32.42], [0.62, 1.42, 31.81], [-1.38, 2.86, 29.33], [2.09, 3.52, 29.12], [0.16, 5.07, 29.72], [0.45, 1.09, 26.39], [0.14, 5.81, 25.63], [-3.99, 7.95, 50.86], [-7.58, 7.23, 50.28], [-9.63, 8.68, 47.87], [-6.05, 9.4, 47.77], [-8.09, 10.86, 48.23], [-7.59, 7.22, 45.15], [-8.1, 10.85, 44.54], [-7.58, 7.23, 41.63], [-3.99, 7.95, 41.02], [-6.04, 9.4, 38.48], [-9.63, 8.68, 38.48], [-7.58, 7.23, 38.48], [-8.1, 10.85, 35.93], [-7.58, 7.23, 35.32], [-3.99, 7.95, 32.42], [-7.58, 7.23, 31.81], [-9.68, 8.64, 29.34], [-6.09, 9.4, 29.36], [-8.17, 10.86, 29.67], [-7.59, 7.17, 27.01], [-8.07, 10.63, 25.98], [0.11, 5.05, 50.86], [-3.48, 4.33, 50.28], [-5.53, 5.78, 47.87], [-1.94, 6.5, 47.77], [-3.99, 7.96, 48.23], [-3.48, 4.32, 45.15], [-3.99, 7.95, 44.54], [-3.48, 4.33, 41.63], [0.11, 5.05, 41.02], [-1.94, 6.5, 38.48], [-5.53, 5.78, 38.48], [-3.48, 4.33, 38.48], [-4.0, 7.95, 35.93], [-3.48, 4.33, 35.32], [0.11, 5.05, 32.42], [-3.48, 4.33, 31.81], [-5.54, 5.79, 29.41], [-1.88, 6.52, 29.31], [-3.96, 7.94, 29.58], [-3.2, 4.69, 26.58], [-4.08, 8.01, 26.33]], "relaxed_positions_A": [[-7.69, 10.65, 6.98], [-9.23, 9.83, 6.74], [-9.23, 8.7, 8.21], [-10.77, 7.64, 8.25], [-7.69, 10.87, 9.82], [-9.23, 9.79, 9.79], [-9.23, 8.7, 11.33], [-10.77, 7.62, 11.34], [-7.69, 10.88, 12.87], [-9.23, 9.79, 12.87], [-9.23, 8.7, 14.41], [-10.77, 7.61, 14.41], [-7.69, 10.88, 15.95], [-9.23, 9.79, 15.95], [-9.23, 8.7, 17.49], [-10.77, 7.61, 17.49], [-7.69, 10.88, 19.02], [-9.23, 9.8, 19.02], [-9.23, 8.69, 20.54], [-10.77, 7.62, 20.55], [-7.7, 10.89, 22.11], [-9.23, 9.81, 22.1], [-9.25, 8.46, 23.36], [-7.7, 11.96, 23.61], [-4.62, 6.3, 6.98], [-6.15, 5.48, 6.74], [-6.15, 4.35, 8.21], [-4.62, 7.64, 8.25], [-4.62, 6.52, 9.82], [-6.15, 5.43, 9.79], [-6.15, 4.35, 11.33], [-4.62, 7.62, 11.34], [-4.61, 6.53, 12.87], [-6.15, 5.44, 12.87], [-6.15, 4.35, 14.41], [-4.61, 7.61, 14.41], [-4.61, 6.53, 15.95], [-6.15, 5.44, 15.95], [-6.15, 4.35, 17.49], [-4.61, 7.61, 17.49], [-4.61, 6.53, 19.03], [-6.15, 5.44, 19.02], [-3.07, 8.69, 20.53], [-4.61, 7.61, 20.56], [-4.59, 6.54, 22.14], [-6.14, 5.48, 22.08], [-3.04, 8.49, 23.31], [-4.6, 7.68, 23.63], [-7.69, 6.3, 6.98], [-6.15, 9.83, 6.74], [-6.15, 8.7, 8.21], [-7.69, 7.64, 8.25], [-7.69, 6.52, 9.82], [-6.15, 9.79, 9.79], [-6.15, 8.7, 11.33], [-7.69, 7.62, 11.34], [-7.69, 6.53, 12.87], [-6.15, 9.79, 12.87], [-6.15, 8.7, 14.41], [-7.69, 7.61, 14.41], [-7.69, 6.53, 15.95], [-6.15, 9.79, 15.95], [-6.15, 8.7, 17.49], [-7.69, 7.61, 17.49], [-7.69, 6.53, 19.02], [-6.15, 9.8, 19.02], [-6.15, 8.7, 20.53], [-7.68, 7.61, 20.55], [-7.68, 6.54, 22.12], [-6.15, 9.83, 22.08], [-6.15, 8.52, 23.36], [-7.68, 7.66, 23.6], [-1.54, 6.3, 6.98], [-3.08, 5.48, 6.74], [-3.08, 4.35, 8.21], [-4.62, 3.29, 8.25], [-1.54, 6.52, 9.82], [-3.08, 5.43, 9.79], [-3.08, 4.35, 11.33], [-4.62, 3.27, 11.34], [-1.54, 6.53, 12.87], [-3.08, 5.44, 12.87], [-3.08, 4.35, 14.41], [-1.54, 7.61, 14.41], [-1.54, 6.53, 15.95], [-3.08, 5.44, 15.95], [-3.08, 4.35, 17.49], [-1.54, 7.61, 17.49], [-1.54, 6.52, 19.04], [-3.08, 5.43, 19.05], [-3.08, 4.34, 20.61], [-1.54, 7.6, 20.58], [-1.56, 6.51, 22.17], [-3.09, 5.44, 22.18], [-3.1, 4.27, 23.71], [-1.55, 7.6, 23.68], [-10.77, 10.65, 6.98], [-0.0, 1.13, 6.74], [-0.0, 0.0, 8.21], [1.54, 3.29, 8.25], [-10.77, 10.87, 9.82], [-0.0, 1.08, 9.79], [-0.0, 0.0, 11.33], [1.54, 3.27, 11.34], [-10.77, 10.88, 12.87], [0.0, 1.09, 12.87], [-12.3, 8.7, 14.41], [1.54, 3.26, 14.41], [-10.77, 10.88, 15.95], [0.0, 1.09, 15.95], [-9.23, 13.05, 17.49], [1.54, 3.26, 17.49], [1.54, 2.19, 19.03], [0.0, 1.1, 19.04], [0.0, 0.02, 20.59], [1.55, 3.27, 20.57], [-10.74, 10.9, 22.16], [0.02, 1.13, 22.16], [-12.27, 8.68, 23.68], [1.59, 3.31, 23.66], [-1.54, 1.95, 6.98], [-0.0, 5.48, 6.74], [-0.0, 4.35, 8.21], [-1.54, 3.29, 8.25], [-1.54, 2.17, 9.82], [-0.0, 5.43, 9.79], [-0.0, 4.35, 11.33], [-1.54, 3.27, 11.34], [-1.54, 2.18, 12.87], [0.0, 5.44, 12.87], [0.0, 4.35, 14.41], [-1.54, 3.26, 14.41], [-1.54, 2.18, 15.95], [0.0, 5.44, 15.95], [0.0, 4.35, 17.49], [-1.54, 3.26, 17.49], [-1.54, 2.18, 19.03], [-0.0, 5.44, 19.03], [-0.0, 4.33, 20.55], [-1.55, 3.24, 20.58], [-1.55, 2.16, 22.15], [-0.02, 5.43, 22.14], [-0.01, 3.99, 23.31], [-1.58, 3.24, 23.67], [-8.12, 10.83, 50.83], [0.6, 1.41, 50.25], [-1.46, 2.86, 47.84], [2.13, 3.58, 47.74], [0.09, 5.04, 48.2], [0.59, 1.4, 45.12], [0.08, 5.03, 44.51], [0.6, 1.41, 41.61], [-8.12, 10.83, 41.0], [2.13, 3.58, 38.45], [-1.46, 2.86, 38.45], [0.6, 1.41, 38.45], [0.08, 5.03, 35.91], [0.6, 1.41, 35.3], [-8.12, 10.83, 32.39], [0.6, 1.41, 31.78], [-1.4, 2.85, 29.32], [2.07, 3.51, 29.13], [0.14, 5.07, 29.71], [0.47, 1.06, 26.44], [0.18, 5.83, 25.66], [-4.02, 7.93, 50.83], [-7.61, 7.21, 50.25], [-9.66, 8.66, 47.84], [-6.07, 9.38, 47.74], [-8.12, 10.84, 48.2], [-7.61, 7.21, 45.12], [-8.12, 10.83, 44.51], [-7.61, 7.21, 41.61], [-4.02, 7.93, 41.0], [-6.07, 9.38, 38.45], [-9.66, 8.66, 38.45], [-7.61, 7.21, 38.45], [-8.12, 10.83, 35.91], [-7.61, 7.21, 35.3], [-4.02, 7.93, 32.39], [-7.6, 7.21, 31.78], [-9.72, 8.63, 29.31], [-6.12, 9.38, 29.35], [-8.19, 10.85, 29.66], [-7.62, 7.15, 26.97], [-8.19, 10.66, 25.97], [0.08, 5.03, 50.83], [-3.51, 4.31, 50.25], [-5.56, 5.76, 47.84], [-1.97, 6.48, 47.74], [-4.02, 7.94, 48.2], [-3.51, 4.3, 45.12], [-4.02, 7.93, 44.51], [-3.51, 4.31, 41.61], [0.09, 5.03, 41.0], [-1.97, 6.48, 38.45], [-5.56, 5.76, 38.45], [-3.51, 4.31, 38.45], [-4.02, 7.93, 35.91], [-3.51, 4.31, 35.3], [0.08, 5.03, 32.39], [-3.5, 4.31, 31.78], [-5.55, 5.76, 29.37], [-1.91, 6.49, 29.32], [-3.99, 7.92, 29.56], [-3.25, 4.68, 26.58], [-4.06, 7.97, 26.32]], "largest_force_eV_per_A": 0.033}, "notes_on_the_results": {"warnings": ["Alone, the slab of SiC has states deep in its gap, as a face that isn't fully reconstructed does. Its bare levels, the dipole and the work may therefore be far from a real surface's, and so may the line-up where the crystals hardly bond.", "The slab of Ba₄Sb₂O carries a field, by which its levels are put 0.28 eV higher at the interface than in its middle. The values are less sure for that.", "The joined cell has next to no gap in r²SCAN, so the offsets depend on how the states there are filled.", "The crystals have begun to react or mix, and the values include that. These atoms have lost at least half of their shortest bonds to their own crystal, and are bonded to the other: 1 Ba of Ba₄Sb₂O (from O to C)."]}, "run_times": ["structure search with the learned potential PET-MAD and D3 (207 atoms): 422 s on 16 vCPUs (Intel Xeon).", "r²SCAN+rVV10 potentials and edges of a bulk crystal in our DFT code, 2 runs (2 to 7 atoms): 6 to 7 s each on 16 vCPUs (AMD EPYC, Intel Xeon).", "HSE06 band edges of a bulk crystal in our DFT code, 2 runs (2 to 7 atoms): 7 to 8 s each on 16 vCPUs (AMD EPYC, Intel Xeon).", "r²SCAN+rVV10 relaxation of a slab in our DFT code, 3 runs (63 to 207 atoms): 113 to 1,068 s each on 16 vCPUs (AMD EPYC, Intel Xeon).", "r²SCAN+rVV10 single point of a slab in our DFT code, 3 runs (63 to 207 atoms): 67 to 405 s each on 16 vCPUs (AMD EPYC, Intel Xeon)."]}